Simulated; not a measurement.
{"series": "Single impacts of Ar at 25 eV on hydroxylated monoclinic HfO₂(-111), with 2.3 terminal OH and 2.3 bridging OH per nm², after 4.6 exchanges per nm² of OH for F, along the normal", "what_changes": "the aim", "about": "These values are gathered from the members' own records, and the series may have further members that aren't given here. A pair of members is compared in the methods that have both. The methods disagree on it if two put it in opposite orders, each by more than any stated margin, and it's otherwise too close to tell if one is within that margin. Signs are counted likewise. A percentage is null where the mean size is within the margin. Agreement between methods doesn't show that they're right.", "quantities": [{"quantity": "the share of its energy that the projectile takes away, in %", "methods_and_checks": ["Each value is from one trajectory of a neutral atom into a slab at rest, by Born–Oppenheimer dynamics in VASP in the functional that is named. It hasn't been checked against measurements. The periodic cells are small, which can change what leaves and the damage. Such cells were tested against much larger ones with Ar, on a learned potential. Where either cell lost an atom off its top, both lost as many in about 70%. The counts of broken bonds differed by 28% of their mean. Bonds are judged by distance."], "members": [{"member": "a point 0.1 Å from the highest Hf atom", "note": "In r²SCAN: The Ar is reflected, and keeps 11.03 eV (44.1% of its energy). Nothing else leaves within 391 fs. Once relaxed, atoms of the slab that have moved by over 1 Å: 1 F (it began 0.8 Å above the host's top). The furthest move is 1.06 Å. Bonds between its remaining atoms that are broken: 1 Hf–F. New ones: none. That is only a rearrangement, within 0.2 eV of the untouched slab's energy. Its own record lists a doubt.", "r²SCAN": 44.1}, {"member": "point 1 of an evenly scattered sequence", "note": "In r²SCAN: The Ar is reflected, and keeps 3.59 eV (14.4% of its energy). Nothing else leaves within 245 fs. Once relaxed, the slab's remaining atoms are within 0.6 Å of their places, and no bond between them is broken or new.", "r²SCAN": 14.4}]}, {"quantity": "the projectile's greatest depth beneath the host's highest atom, in Å", "methods_and_checks": ["Each value is from one trajectory of a neutral atom into a slab at rest, by Born–Oppenheimer dynamics in VASP in the functional that is named. It hasn't been checked against measurements."], "members": [{"member": "a point 0.1 Å from the highest Hf atom", "note": "Its own record lists a doubt.", "r²SCAN": -1.12}, {"member": "point 1 of an evenly scattered sequence", "r²SCAN": 0.03}]}, {"quantity": "the greatest kinetic energy of any of the slab's atoms, in eV", "methods_and_checks": ["Each value is from one trajectory of a neutral atom into a slab at rest, by Born–Oppenheimer dynamics in VASP in the functional that is named. It hasn't been checked against measurements."], "members": [{"member": "a point 0.1 Å from the highest Hf atom", "note": "Its own record lists a doubt.", "r²SCAN": 11.71}, {"member": "point 1 of an evenly scattered sequence", "r²SCAN": 5.79}]}, {"quantity": "the potential energy at the step with the greatest force on the projectile, in eV", "methods_and_checks": ["Single points in VASP on structures from one r²SCAN trajectory for each member, counted from the slab at rest and the projectile far away. All the methods share those structures, and what an impact leaves is partly chance, so their agreement doesn't make a jump between members a trend. No such energy has been checked against a measurement."], "members": [{"member": "a point 0.1 Å from the highest Hf atom", "note": "Its own record lists a doubt.", "r²SCAN": 20.72, "r²SCAN+rVV10": 20.53, "PBEsol": 20.0, "RPBE": 21.61, "HSE06": 20.69}, {"member": "point 1 of an evenly scattered sequence", "r²SCAN": 14.63, "r²SCAN+rVV10": 14.4, "PBEsol": 13.76, "RPBE": 15.49}], "agreement": {"margin": 0.2, "all methods": {"on_each_member's_sign": {"agree": 2, "disagree": 0}, "on_each_pair's_order": {"agree": 1, "disagree": 0}}, "r²SCAN+rVV10 against r²SCAN": {"on_each_member's_sign": {"agree": 2, "disagree": 0}, "on_each_pair's_order": {"agree": 1, "disagree": 0}, "mean_difference": -0.21, "mean_absolute_difference_as_percent_of_the_mean_size": 1.2, "mean_absolute_difference_in_changes_between_members_as_percent_of_their_mean_size": 0.7}, "PBEsol against r²SCAN": {"on_each_member's_sign": {"agree": 2, "disagree": 0}, "on_each_pair's_order": {"agree": 1, "disagree": 0}, "mean_difference": -0.795, "mean_absolute_difference_as_percent_of_the_mean_size": 4.5, "mean_absolute_difference_in_changes_between_members_as_percent_of_their_mean_size": 2.5}, "RPBE against r²SCAN": {"on_each_member's_sign": {"agree": 2, "disagree": 0}, "on_each_pair's_order": {"agree": 1, "disagree": 0}, "mean_difference": 0.875, "mean_absolute_difference_as_percent_of_the_mean_size": 5.0, "mean_absolute_difference_in_changes_between_members_as_percent_of_their_mean_size": 0.5}}}, {"quantity": "the lasting energy of the relaxed slab and of all that left it, in eV", "methods_and_checks": ["Single points in VASP on structures from one r²SCAN trajectory for each member, counted from the slab at rest and the projectile far away. All the methods share those structures, and what an impact leaves is partly chance, so their agreement doesn't make a jump between members a trend. No such energy has been checked against a measurement. The periodic cells are small, which can change what leaves and the damage. Such cells were tested against much larger ones with Ar, on a learned potential. Where either cell lost an atom off its top, both lost as many in about 70%. The counts of broken bonds differed by 28% of their mean. Bonds are judged by distance."], "members": [{"member": "a point 0.1 Å from the highest Hf atom", "note": "Its own record lists a doubt.", "r²SCAN": 0.01, "r²SCAN+rVV10": 0.03, "PBEsol": 0.01, "RPBE": -0.02}, {"member": "point 1 of an evenly scattered sequence", "r²SCAN": 0.0, "r²SCAN+rVV10": 0.0, "PBEsol": 0.0, "RPBE": 0.0}], "agreement": {"margin": 0.3, "all methods": {"on_each_member's_sign": {"agree": 0, "disagree": 0, "too_close_to_tell": 2}, "on_each_pair's_order": {"agree": 0, "disagree": 0, "too_close_to_tell": 1}}, "r²SCAN+rVV10 against r²SCAN": {"on_each_member's_sign": {"agree": 0, "disagree": 0, "too_close_to_tell": 2}, "on_each_pair's_order": {"agree": 0, "disagree": 0, "too_close_to_tell": 1}, "mean_difference": 0.01, "mean_absolute_difference_as_percent_of_the_mean_size": null, "mean_absolute_difference_in_changes_between_members_as_percent_of_their_mean_size": null}, "PBEsol against r²SCAN": {"on_each_member's_sign": {"agree": 0, "disagree": 0, "too_close_to_tell": 2}, "on_each_pair's_order": {"agree": 0, "disagree": 0, "too_close_to_tell": 1}, "mean_difference": 0.0, "mean_absolute_difference_as_percent_of_the_mean_size": null, "mean_absolute_difference_in_changes_between_members_as_percent_of_their_mean_size": null}, "RPBE against r²SCAN": {"on_each_member's_sign": {"agree": 0, "disagree": 0, "too_close_to_tell": 2}, "on_each_pair's_order": {"agree": 0, "disagree": 0, "too_close_to_tell": 1}, "mean_difference": -0.015, "mean_absolute_difference_as_percent_of_the_mean_size": null, "mean_absolute_difference_in_changes_between_members_as_percent_of_their_mean_size": null}}}]}